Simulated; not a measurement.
{"series": "Core-level shifts of P in hafnon, HfSiO₄", "what_changes": "its site, its partner and the charge", "about": "These values are gathered from the members' own records, and the series may have further members that aren't given here. A pair of members is compared in the methods that have both. The methods disagree on it if two put it in opposite orders, each by more than any stated margin, and it's otherwise too close to tell if one is within that margin. Signs are counted likewise. A percentage is null where the mean size is within the margin. Agreement between methods doesn't show that they're right.", "quantities": [{"quantity": "its P 2p shift, against the line of P_Si(+1) in the same crystal, in eV", "methods_and_checks": ["Each is a ΔSCF shift in VASP, with a whole core hole, on r²SCAN's structure in a cell of 180 sites, and is positive for a higher binding energy. A small v is a vacancy. This method missed its lab check: r²SCAN's shifts of hosts' atoms were a mean 56% off those measured for the same bonds at surfaces, at interfaces and in films, mostly too large at charged defects and too small at neutral ones, and its shifts of guests were 89% off. That of Si–H in silicon had the wrong sign, and no metal's line was checked. In our tests on a few gas molecules, the frozen core of this PAW file for P made P 2p shifts about 8% larger than all-electron ΔSCF's in PySCF."], "members": [{"member": "Al_Si–P_Si(0)", "note": "The P has 4 O at 1.54 to 1.55 Å.", "r²SCAN": -0.3, "HSE06": -0.3, "PBEsol": -0.29}, {"member": "B_Si–P_Si(0)", "note": "The P has 4 O at 1.54 Å.", "r²SCAN": -0.27, "HSE06": -0.27, "PBEsol": -0.27}, {"member": "F_O–P_Si(0)", "note": "The P has 3 O at 1.57 to 1.59 Å and 1 Si at 2.33 Å.", "r²SCAN": -2.52, "HSE06": -2.49, "PBEsol": -2.31}, {"member": "La_Hf–P_Si(-2)", "note": "The P has 3 O at 1.57 Å and 1 Si at 2.30 Å.", "r²SCAN": -3.18, "HSE06": -3.18, "PBEsol": -2.97}, {"member": "La_Hf–P_Si(0)", "note": "The P has 4 O at 1.53 to 1.55 Å.", "r²SCAN": -0.48, "HSE06": -0.49, "PBEsol": -0.47}, {"member": "N_O–P_Si(-2)", "note": "The P has 1 N at 1.56 Å, 2 O at 1.63 Å and 1 Si at 2.29 Å.", "r²SCAN": -4.23, "HSE06": -4.22, "PBEsol": -3.93}, {"member": "N_O–P_Si(0)", "note": "The P has 1 N at 1.55 Å and 3 O at 1.57 to 1.58 Å.", "r²SCAN": -1.49, "HSE06": -1.49, "PBEsol": -1.39}, {"member": "P_Si(-1)", "note": "The P has 3 O at 1.57 to 1.59 Å and 1 Si at 2.31 Å.", "r²SCAN": -2.78, "HSE06": -2.77, "PBEsol": -2.57}, {"member": "P_Si–H_i(-2)", "note": "The P has 3 O at 1.57 to 1.60 Å and 1 Si at 2.30 Å.", "r²SCAN": -3.05, "HSE06": -3.04, "PBEsol": -2.85}, {"member": "P_Si–H_i(0)", "note": "The P has 1 H at 1.39 Å and 4 O at 1.61 to 1.67 Å.", "r²SCAN": -1.47, "HSE06": -1.47, "PBEsol": -1.4}, {"member": "P_Si–P_Si(0), its first P", "note": "The P has 3 O at 1.57 to 1.59 Å and 1 Si at 2.31 Å.", "r²SCAN": -2.52, "HSE06": -2.5, "PBEsol": -2.31}, {"member": "P_Si–P_Si(0), its second P", "note": "The P has 4 O at 1.54 to 1.55 Å.", "r²SCAN": -0.29, "HSE06": -0.29, "PBEsol": -0.28}, {"member": "P_Si–Si_Hf(+1)", "note": "The P has 4 O at 1.51 to 1.56 Å.", "r²SCAN": -0.59, "HSE06": -0.61, "PBEsol": -0.57}, {"member": "P_Si–Si_Hf(-1)", "note": "The P has 4 O at 1.50 to 1.56 Å.", "r²SCAN": -1.11, "HSE06": -1.11, "PBEsol": -1.06}, {"member": "P_Si–Ti_Hf(+1)", "note": "The P has 4 O at 1.53 to 1.55 Å.", "r²SCAN": -0.21, "HSE06": -0.21, "PBEsol": -0.2}, {"member": "P_Si–Y_Hf(-2)", "note": "The P has 3 O at 1.57 to 1.59 Å and 1 Si at 2.30 Å.", "r²SCAN": -3.16, "HSE06": -3.16, "PBEsol": -2.95}, {"member": "P_Si–Y_Hf(0)", "note": "The P has 4 O at 1.53 to 1.55 Å.", "r²SCAN": -0.44, "HSE06": -0.45, "PBEsol": -0.43}, {"member": "P_Si–v_Hf(-1)", "note": "The P has 4 O at 1.50 to 1.56 Å.", "r²SCAN": -1.14, "HSE06": -1.15, "PBEsol": -1.1}, {"member": "P_Si–v_Hf(-3)", "note": "The P has 4 O at 1.50 to 1.58 Å.", "r²SCAN": -1.72, "HSE06": -1.74, "PBEsol": -1.67}, {"member": "P_Si–v_O(+1)", "note": "The P has 3 O at 1.60 to 1.61 Å.", "r²SCAN": -1.91, "HSE06": -1.91, "PBEsol": -1.71}, {"member": "P_Si–v_O(-1)", "note": "The P has 2 O at 1.65 Å and 1 Si at 2.36 Å.", "r²SCAN": -4.54, "HSE06": -4.57, "PBEsol": -4.12}, {"member": "P_Si–v_O(-3)", "note": "The P has 1 O at 1.71 Å and 2 Hf at 2.42 to 2.56 Å.", "r²SCAN": -7.8, "HSE06": -7.87, "PBEsol": -7.16}, {"member": "P_Si–v_Si(-3)", "note": "The P has 4 O at 1.53 to 1.54 Å.", "r²SCAN": -1.01, "HSE06": -1.02, "PBEsol": -1.0}], "agreement": {"margin": 0.1, "all methods": {"on_each_member's_sign": {"agree": 23, "disagree": 0}, "on_each_pair's_order": {"agree": 237, "disagree": 0, "too_close_to_tell": 16}}, "HSE06 against r²SCAN": {"on_each_member's_sign": {"agree": 23, "disagree": 0}, "on_each_pair's_order": {"agree": 241, "disagree": 0, "too_close_to_tell": 12}, "mean_difference": -0.00435, "mean_absolute_difference_as_percent_of_the_mean_size": 0.6, "mean_absolute_difference_in_changes_between_members_as_percent_of_their_mean_size": 1.0}, "PBEsol against r²SCAN": {"on_each_member's_sign": {"agree": 23, "disagree": 0}, "on_each_pair's_order": {"agree": 237, "disagree": 0, "too_close_to_tell": 16}, "mean_difference": 0.139, "mean_absolute_difference_as_percent_of_the_mean_size": 6.9, "mean_absolute_difference_in_changes_between_members_as_percent_of_their_mean_size": 8.5}}}]}